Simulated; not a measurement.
{"title": "Diffusion of Cu through Ta₅N₆, as an interstitial", "series": ["Cu in conducting nitrides, between the sites", "Guests in Ta₅N₆, between the sites"], "method": "Plane-wave PAW DFT in our DFT code, in a neutral periodic cell of the ideal crystal, of fixed size, at 0 K, with no zero-point energy or spin–orbit coupling. The learned potentials PET-MAD-S 1.6 and PET-OMat-S 1.0 proposed starting structures, and give none of the values. r²SCAN relaxed them with quicker settings: a 2×2×1 k-mesh, a smearing of 0.2 eV, coarser grids, larger cores for a host's late metals, and plane waves that fade out around 390 eV. r²SCAN's energies are single points at those structures, on a 7×7×3 mesh (interpolated from a coarser one) with that cutoff at 510 eV and a search for lower electronic and magnetic states, and are extrapolated from a smearing of 0.1 eV to none. PBEsol, RPBE and optB86b-vdW gave single points on the coarse mesh, with spin only where r²SCAN has moments and with those structures stretched to each one's own lattice, and take r²SCAN's correction for the mesh. HSE06 did likewise at r²SCAN's lattice, for r²SCAN's lowest form and highest saddle alone, though a hybrid on so coarse a mesh is unreliable in a conductor. Tantalum has 13 valence electrons.", "search": "As the barrier was high, each potential led a search of its own. In the one that is kept, the potential found 40 forms and tried 222 paths between them. Over both, r²SCAN made 56 relaxations, screened the saddles that could matter by single points, and made 38 climbing-image elastic bands, from bent starts. No saddle's vibrations were calculated. The search lets the guest push out a host atom that stays near, but adds no other defect to the ideal crystal. This is diffusion through the perfect lattice, while in a real film grain boundaries are often much faster.", "definitions": "The migration barrier is the highest saddle of the lowest path found on which the guest can travel without end, over the defect's lowest form. The highest saddle over the guest's own element is the solution energy plus the barrier. The guest comes from face-centred cubic Cu. A relaxation volume is by how much the defect would swell the crystal at a fixed shape (which the bulk modulus also assumes), and directions are on the conventional cell's three axes.", "known_errors": "Interstitials' barriers in compounds haven't been checked against measurements. In tests, a final mesh 1.6 times as dense moved 9 barriers by 0.01 eV on average (0.4% of their size, and 0.03 eV at most), and 21 vacancies' formation energies by 0.03 eV on average (1.4% of their size, and 0.13 eV at most). Cells of twice the size moved 14 barriers by 0.09 eV on average (3.0% of their size, and 0.39 eV at most), and 12 vacancies' formation energies by 0.07 eV on average (2.3% of their size, and 0.29 eV at most). VASP in our DFT code's place moved 7 barriers by 0.01 eV on average (0.3% of their size, and 0.02 eV at most), and 4 vacancies' formation energies by 0.01 eV on average (0.3% of their size, and 0.02 eV at most). The search can miss a lower path or form. Of 53 routes that a test searched again, twice as hard and with other potentials, 4 ended with a saddle or a resting form over 0.1 eV lower, and 2 with one that much higher, by up to 23% of the barrier. ", "host": {"name": "Ta₅N₆", "structure": "Nb₅N₆ type, with ordered metal vacancies", "space_group": "P6_3/mcm (193)", "r²SCAN lattice constants, Å": [5.186, 5.186, 10.42], "r²SCAN bulk modulus, GPa": 306, "supercell": "176 sites, at least 10.37 Å from their images", "formation energy, eV per atom": {"r²SCAN": -1.3, "PBEsol": -1.31, "RPBE": -0.93, "optB86b-vdW": -1.3}, "r²SCAN mean Bader charges, e": {"Ta": 2.05, "N": -1.71}}, "values": {"migration barrier, eV": {"r²SCAN": 3.36, "PBEsol": 3.66, "RPBE": 3.08, "optB86b-vdW": 3.43, "HSE06": 3.24}, "solution energy, eV": {"r²SCAN": 2.71, "PBEsol": 2.65, "RPBE": 2.95, "optB86b-vdW": 2.61}, "highest saddle over the guest's own element, eV": {"r²SCAN": 6.07, "PBEsol": 6.31, "RPBE": 6.04, "optB86b-vdW": 6.03}, "directions": "That barrier is for travel within the (0 0 1) plane or any equivalent.", "migration barrier in all three dimensions (an upper bound), eV": {"r²SCAN": 8.86, "PBEsol": 8.94, "RPBE": 8.26, "optB86b-vdW": 8.85}, "agreement": "r²SCAN, PBEsol, RPBE and optB86b-vdW put the migration barrier from 3.08 to 3.66 eV, a spread of 17% of r²SCAN's value."}, "rates": {"about": "Each is log₁₀ of a rate in s⁻¹, as ν exp(−E/kT) with that functional's energy. ν is 5.1 THz, the frequency in a sine-shaped well of the limiting hop's r²SCAN height, length and mass. That leaves out the entropy and the number of equivalent hops, which can add two or more decades, and an error of 0.1 eV is 0.75 decades at 400 °C.", "one interstitial's passages over the highest saddle": {"100 °C": {"r²SCAN": -32.6, "PBEsol": -36.7, "RPBE": -28.9, "optB86b-vdW": -33.6}, "400 °C": {"r²SCAN": -12.4, "PBEsol": -14.7, "RPBE": -10.4, "optB86b-vdW": -13.0}, "800 °C": {"r²SCAN": -3.1, "PBEsol": -4.5, "RPBE": -1.8, "optB86b-vdW": -3.4}}}, "the lowest form, in r²SCAN": {"form": "The guest lies off the sites, 2.17 Å from the nearest.", "guest's nearest atoms' distances, Å": {"N": [2.18, 2.19, 2.19, 2.2, 2.2, 2.2]}, "guest's Bader charge, e": 0.77, "guest's Bader volume, Å³": 8.9, "guest's moment, μB": 0.0, "relaxation volume, Å³": 4.8, "atoms around the guest (x y z from it, Å)": "N 0.89 1.54 -1.27; N -0.89 -1.55 1.27; N -0.89 1.55 1.27; N -1.79 -0.01 -1.27; N 1.79 0.00 1.27; N 0.89 -1.56 -1.27; Ta -0.01 3.05 0.00; Ta 2.65 1.52 0.00; Ta -2.65 -1.53 0.00; Ta 0.00 -3.06 0.00; Ta -0.85 1.44 -2.63; Ta 1.68 -0.02 -2.63; Ta -2.71 1.56 0.00; Ta -1.68 0.01 2.64; Ta 0.85 -1.45 2.64; Ta 2.71 -1.57 0.00; Ta 0.85 1.47 2.64; Ta -0.85 -1.48 -2.63"}, "the highest saddle, in r²SCAN": {"on a hop in which": "an atom of Ta moves 1.48 Å", "guest's nearest atoms' distances, Å": {"N": [1.79, 1.79]}, "guest's Bader charge, e": 0.58, "guest's Bader volume, Å³": 11.1, "guest's moment, μB": 0.0, "relaxation volume, Å³": 13.4, "atoms around the guest (x y z from it, Å)": "N 0.36 0.99 1.45; N -0.66 -0.78 -1.47; N 2.05 0.88 -1.33; N 0.26 -2.23 1.31; Ta 1.26 2.32 0.03; Ta -1.56 -2.16 0.02; N -0.53 2.34 -1.36; N -2.31 -0.66 1.38; Ta -0.54 -0.66 2.66; Ta 0.31 0.80 -2.67; N 2.02 -2.21 -1.29; N 2.94 -0.65 1.28; N -3.05 1.04 -1.20; Ta 0.33 -2.15 -2.69; Ta 2.04 0.79 2.68; Ta -2.07 2.77 -0.20"}, "path": {"about": "Energies here are r²SCAN's with the quicker settings, over form A, which is the lowest with the final ones. These hops can be repeated without end in this periodic cell, if perhaps not in an endless crystal, and each round advances the guest by 4.49 Å along [2 1 0] on average.", "forms": {"A": {"energy, eV": 0.0, "form": "The guest lies off the sites, 2.17 Å from the nearest."}, "B": {"energy, eV": 1.07, "form": "The guest lies off the sites, 2.13 Å from the nearest. Empty or shared site: Ta (6.0 Å from the guest). An atom of Ta (5.2 Å from the guest) lies off the sites, 2.09 Å from an atom of N."}, "C": {"energy, eV": 0.63, "form": "The guest is on a site of Ta, 0.45 Å from its centre. An atom of Ta (3.3 Å from the guest) lies off the sites, 2.14 Å from an atom of N."}, "D": {"energy, eV": 3.27, "form": "The guest lies off the sites, 1.55 Å from the nearest. Empty or shared sites: Ta (1.6 Å from the guest), Ta (4.6 Å from the guest). An atom of Ta (3.3 Å from the guest) lies off the sites, 1.88 Å from an atom of N. An atom of Ta (4.0 Å from the guest) lies off the sites, 2.11 Å from an atom of N."}, "E": {"energy, eV": 1.42, "form": "The guest lies off the sites, 1.34 Å from the nearest. Empty or shared sites: Ta (1.3 Å from the guest), Ta (4.3 Å from the guest). An atom of Ta (3.6 Å from the guest) lies off the sites, 1.97 Å from an atom of N. An atom of Ta (3.7 Å from the guest) lies off the sites, 1.93 Å from an atom of N."}}, "hops": [{"from": "B", "to": "C", "in which": "an atom of Ta moves 2.65 Å and the guest moves 2.53 Å", "top, eV": 3.42}, {"from": "C", "to": "D", "in which": "an atom of Ta moves 1.53 Å and the guest moves 1.17 Å", "top, eV": 3.35}, {"from": "D", "to": "E", "in which": "an atom of Ta moves 1.48 Å", "top, eV": 3.53}, {"from": "E", "to": "D", "in which": "an atom of Ta moves 1.48 Å", "top, eV": 3.53}, {"from": "D", "to": "C", "in which": "an atom of Ta moves 1.53 Å and the guest moves 1.17 Å", "top, eV": 3.35}, {"from": "C", "to": "C", "in which": "the guest moves 0.72 Å", "top, eV": 0.68}, {"from": "C", "to": "B", "in which": "an atom of Ta moves 2.65 Å and the guest moves 2.53 Å", "top, eV": 3.42}]}, "notes_on_the_results": {"doubts": ["In r²SCAN this ideal crystal would gain by forming vacancies at any chemical potentials, so a real one probably differs from it, and nothing is given for an equilibrium."]}, "run_times": ["r²SCAN relaxation of the perfect supercell, in our DFT code (176 atoms): 78 s on 16 vCPUs (AMD EPYC).", "r²SCAN single points at the full cutoff, on the fine mesh with a search for lower electronic states, and on the coarse mesh, in our DFT code, 7 runs (176 to 177 atoms): 510 to 936 s each on 32 vCPUs (AMD EPYC, Intel Xeon).", "single points in PBEsol, RPBE, optB86b-vdW, in our DFT code, 2 runs (176 to 177 atoms): 136 to 1,028 s each on 8 vCPUs (AMD EPYC).", "relaxations of a reference crystal or molecule in each functional, in our DFT code, 8 runs (1 to 22 atoms): 5 to 45 s each on 8 vCPUs (AMD EPYC).", "a search for forms and paths with the learned potential PET-MAD-S 1.6, which only proposes structures (177 atoms): 4,495 s on 8 vCPUs (AMD EPYC).", "a stretch of the search for the lowest path, which is many r²SCAN relaxations and elastic bands, in our DFT code, 14 runs (177 atoms): 536 to 6,754 s each on 16 vCPUs (AMD EPYC, Intel Xeon).", "a search for forms and paths with the learned potential PET-OMat-S 1.0, which only proposes structures (177 atoms): 5,016 s on 8 vCPUs (AMD EPYC).", "single points in HSE06, in our DFT code (177 atoms): 7,409 s on 16 vCPUs (Intel Xeon)."]}